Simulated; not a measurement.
{"material": "I4/mmm WSi₂(110) on Pm-3m SrTiO₃(110)", "family": "metals on semiconductors and insulators", "design": {"substrate": "SrTiO3", "film": "WSi2", "fit": 1}, "method": "One abrupt interface between two stoichiometric slabs in vacuum, at 0 K, with the film strained to the substrate. Indices are on the axes of each space group's standard setting. Each crystal was relaxed beforehand in r²SCAN+rVV10 in VASP. The learned potential PET-MAD ranked its faces and endings, and with D3 chose the arrangement, and but for magnetic metals and some other magnets set the film's thinning and inner displacements and each slab's far face, which DFT holds as they are. r²SCAN+rVV10 in our DFT code (PAW, 480 eV, dipole correction) relaxed up to 6 Å on each side of the interface, and the same atoms of each slab alone, for up to three pairs of endings. The values are those of the pair with the highest work of separation less the cost of its two cuts, which is the potential's less what the bare slabs gain in DFT. Band edges are those of the unstrained bulk crystals in HSE06, plus any spin–orbit shift from r²SCAN in VASP, lined up by the atoms' potentials in each slab's middle, and followed to the interface along any field there.", "check_against_measurements": {"summary": "The barriers were compared with published measurements on 249 pairs, whatever face was measured and with a pair's two barriers related by its measured gap, and were 0.45 eV off for electrons and 0.53 for holes (root mean square), with the largest misses on wide gaps. Their differences between two substrates under one metal beat predicting none, though for electrons only narrowly without the gaps of over 5 eV, but those between two metals on one substrate didn't: they were 0.44 eV off against 0.38, though 70% of those measured at 0.2 eV or more had the right sign. The works were compared with those of 62 pairs, mostly from liquid drops on ceramics or glass and then raised by 28% (the median by which the solid metals' calculated surface energies exceed their liquids' measured surface tensions), and were 0.76 J/m² too high on average, most of all on nitrides, SiC and diamond, and their differences were worse than predicting none (1.04 against 0.54 J/m²). The dipole is unchecked. Where two metals' barriers were calculated to differ by 0.65 eV or more, the measured difference was typically a third of that, so a ranking of metals is the calculation's, and may not hold in real contacts. The 25 electron barriers that were calculated at 0.6 eV or less, with 1.5 eV or more for holes, were 0.5 eV too low on average. About a fifth of the library was added after this comparison: most of its magnets, ordered alloys and semimetals, every crystal of over 24 atoms, and those with Pr, Nd or a noble gas. Eleven electron barriers with those metals, seven of them Cr's, were then 0.77 eV off, or 0.43 without Cr on BN, which was 2.2 eV too low. Three more were stopped unfinished.", "properties": {"electron barrier": {"bar": "missed, with an error in a change of substrate of 0.63 eV, against a bar of 0.40 and 1.31 for predicting no change", "least_change_taken_as_resolved": "0.65 eV"}, "hole barrier": {"bar": "missed, with an error in a change of substrate of 0.80 eV, against a bar of 0.40 and 1.71 for predicting no change", "least_change_taken_as_resolved": "0.8 eV"}}, "failed": {"a barrier's change between two metals on one substrate": "an error of 0.44 eV, against a bar of 0.40 and 0.38 for predicting no change", "work of separation": "an error in a change of 1.04 J/m², against a bar of 0.45 and 0.54 for predicting no change"}}, "known_limit": "Against measurements of liquid metals on crystals with a gap, this method's works of separation did worse than predicting no change. They are those of ideal, clean faces, and can be many times the measured ones, above all on diamond, SiC and nitrides.", "warnings": ["Nothing tests how far the two crystals would react in time, or whether this interface could be grown. Other faces, endings or oxygen contents can give very different values."], "caution": "Some of these results are doubtful; see the notes after them.", "substrate": {"formula": "SrTiO3", "space_group": "Pm-3m", "lattice_lengths_A": [3.902, 3.902, 3.902], "face": "(110)", "cells_in_the_ending": 1, "outer_planes_before_relaxing": "O, SrTiO at 1.4 Å, O₂ at 2.8 Å (the cut goes through a plane of O₂, and leaves it partly filled, with O)", "on_the_relaxed_bare_face": "each element's outermost atom lies at a depth of 0.0 Å for O, 1.0 Å for Ti and 1.0 Å for Sr", "hse06_gap_eV": 3.34, "r2scan_rvv10_gap_without_spin_orbit_coupling_eV": 2.27, "spin_orbit_coupling_included": true, "bare_ionisation_energy_eV": 7.16, "bare_electron_affinity_eV": 3.82}, "film": {"formula": "WSi2", "space_group": "I4/mmm", "lattice_lengths_A": [3.204, 3.204, 7.795], "face": "(110)", "cells_in_the_ending": 1, "outer_planes_before_relaxing": "WSi₂, WSi₂ at 2.3 Å", "on_the_relaxed_bare_face": "each element's outermost atom lies at a depth of 0.0 Å for Si and 0.1 Å for W", "note": "The lattice lengths are the unstrained crystal's, and the bare levels the strained film's.", "bare_work_function_eV": 4.27}, "fit": "5 cells of WSi₂(110) on 4 of SrTiO₃(110), with [3-31] along [001], in 86.1 Å² and 230 atoms; the film is strained by −0.3% and −2.1% in the plane and +0.5% along its normal", "values": {"electron_barrier_eV": 0.16, "hole_barrier_eV": 3.17, "work_of_separation_J_per_m2": 1.38, "shortest_distance_across_A": 1.75, "interface_dipole_eV": 0.29}, "standard_errors": {"electron_barrier_eV": 0.2, "hole_barrier_eV": 0.2, "interface_dipole_eV": 0.2}, "definitions": {"electron_barrier_eV": "The substrate's conduction edge less the Fermi level.", "hole_barrier_eV": "The Fermi level less the substrate's valence edge.", "work_of_separation_J_per_m2": "The energy to part the interface into two relaxed slabs, with the film still strained.", "shortest_distance_across_A": "The shortest distance between an atom of the substrate and one of the film.", "interface_dipole_eV": "How far joining raises the film's levels against the substrate's, from where a common vacuum level puts them.", "standard_errors": "Rough allowances for tied endings, a field in a slab, charge in r²SCAN's bands or a semimetal's gap on the k-mesh. They aren't statistical, and leave out the method's own error."}, "search": ["the learned potential PET-MAD, with D3's dispersion, relaxed 32 placings, and has a work of separation of 1.60 J/m² for this one", "SrTiO₃ ends, before relaxing and in one cell of its face, in O, SrTiO at 1.4 Å, O₂ at 2.8 Å (the cut goes through a plane of O₂, and leaves it partly filled, with O)", "WSi₂ ends, before relaxing and in one cell of its face, in WSi₂, WSi₂ at 2.3 Å"], "other_endings": [], "bonding": "shortest distance across 1.75 Å (Si–O, the film's atom first); contacts within 1.17 times their covalent radii and 0.7 Å of both atoms' shortest: Si–O 2.3 per nm² at 1.75–1.77 Å, W–O 4.6 per nm² at 2.09–2.39 Å, Si–Sr 5.8 per nm² at 3.27–3.54 Å, W–Ti 1.2 per nm² at 3.43 Å, W–Sr 1.2 per nm² at 3.80 Å", "structure": {"cell_A": [[-7.804, 0.0, 0.0], [-3.902, -11.036, 0.0], [0.0, 0.0, 46.08]], "symbols": "O Sr Ti O O O Sr Ti O O O Sr Ti O O O Sr Ti O O O Sr Ti O O O Sr Ti O O O Sr Ti O O O Sr Ti O O O Sr Ti O O O Sr Ti O O O Sr Ti O O O Sr Ti O O O Sr Ti O O O Sr Ti O O O Sr Ti O O O Sr Ti O O O Sr Ti O O O Sr Ti O O O Sr Ti O O O Sr Ti O O O Sr Ti O O O Sr Ti O O O Sr Ti O O O Sr Ti O O O Sr Ti O O O Sr Ti O O O Sr Ti O O O Sr Ti O O W Si Si W Si Si W Si Si W Si Si W Si Si W Si Si W Si Si W Si Si W Si Si W Si Si W Si Si W Si Si W Si Si W Si Si W Si Si W Si Si W Si Si W Si Si W Si Si W Si Si W Si Si W Si Si W Si Si W Si Si W Si Si W Si Si W Si Si W Si Si W Si Si W Si Si", "substrate_atoms": 140, "positions_from_the_learned_potential_A": [[-5.85, -1.08, 7.02], [-7.8, -5.44, 8.1], [-5.85, -2.48, 8.05], [-7.8, -2.92, 7.93], [-5.85, -4.32, 9.34], [-5.85, -1.55, 9.6], [-7.8, -2.72, 10.87], [-5.85, -5.45, 10.83], [-7.8, -5.54, 10.83], [-5.85, -1.38, 12.22], [-5.85, -4.14, 12.22], [-7.8, -5.52, 13.6], [-5.85, -2.76, 13.6], [-7.8, -2.76, 13.6], [-5.85, -4.14, 14.98], [-5.85, -1.38, 14.98], [-7.8, -2.76, 16.36], [-5.85, -5.52, 16.36], [-7.8, -5.52, 16.36], [-5.85, -1.38, 17.74], [-5.85, -4.14, 17.74], [-7.8, -5.52, 19.12], [-5.85, -2.76, 19.12], [-7.8, -2.76, 19.12], [-5.86, -4.1, 20.58], [-5.87, -1.31, 20.45], [-7.79, -2.77, 21.81], [-5.85, -5.51, 21.91], [-7.8, -5.56, 21.91], [-5.88, -1.59, 23.06], [-5.82, -4.33, 23.42], [-7.75, -5.6, 24.6], [-5.9, -2.64, 24.54], [-7.76, -2.96, 24.55], [-5.96, -1.16, 25.68], [-1.95, -1.08, 7.02], [-3.9, -5.44, 8.1], [-1.95, -2.48, 8.05], [-3.9, -2.92, 7.93], [-1.95, -4.32, 9.34], [-1.95, -1.55, 9.6], [-3.9, -2.72, 10.87], [-1.95, -5.45, 10.83], [-3.9, -5.54, 10.83], [-1.95, -1.38, 12.22], [-1.95, -4.14, 12.22], [-3.9, -5.52, 13.6], [-1.95, -2.76, 13.6], [-3.9, -2.76, 13.6], [-1.95, -4.14, 14.98], [-1.95, -1.38, 14.98], [-3.9, -2.76, 16.36], [-1.95, -5.52, 16.36], [-3.9, -5.52, 16.36], [-1.95, -1.38, 17.74], [-1.95, -4.14, 17.74], [-3.9, -5.52, 19.12], [-1.95, -2.76, 19.12], [-3.9, -2.76, 19.12], [-1.94, -4.09, 20.59], [-1.94, -1.35, 20.51], [-3.93, -2.76, 21.82], [-9.76, -5.53, 21.83], [-3.88, -5.52, 21.88], [-1.92, -1.49, 23.23], [-1.92, -4.38, 23.47], [-3.89, -5.51, 24.58], [-1.96, -2.79, 24.51], [-3.89, -2.84, 24.58], [-1.76, -1.65, 26.01], [-5.85, -6.6, 7.02], [-7.8, -10.96, 8.1], [-5.85, -8.0, 8.05], [-7.8, -8.43, 7.93], [-5.85, -9.83, 9.34], [-5.85, -7.07, 9.6], [-7.8, -8.24, 10.87], [-5.85, -10.97, 10.83], [-3.9, -0.02, 10.83], [-5.85, -6.9, 12.22], [-5.85, -9.66, 12.22], [-3.9, 0.0, 13.6], [-5.85, -8.28, 13.6], [-7.8, -8.28, 13.6], [-5.85, -9.66, 14.98], [-5.85, -6.9, 14.98], [-7.8, -8.28, 16.36], [-1.95, 0.0, 16.36], [-3.9, 0.0, 16.36], [-5.85, -6.9, 17.74], [-5.85, -9.66, 17.74], [-3.9, 0.0, 19.12], [-5.85, -8.28, 19.12], [-7.8, -8.28, 19.12], [-5.87, -9.63, 20.58], [-5.84, -6.89, 20.51], [-7.77, -8.27, 21.85], [-1.97, -0.0, 21.85], [-3.9, -0.04, 21.9], [-5.84, -7.01, 23.25], [-5.94, -9.82, 23.47], [-3.89, -0.03, 24.72], [-5.8, -8.33, 24.62], [-7.82, -8.28, 24.59], [-5.58, -6.6, 25.98], [-9.75, -6.6, 7.02], [-3.9, -10.96, 8.1], [-9.75, -8.0, 8.05], [-3.9, -8.43, 7.93], [-9.75, -9.83, 9.34], [-9.76, -7.07, 9.6], [-3.9, -8.24, 10.87], [-9.75, -10.97, 10.83], [-7.8, -0.02, 10.83], [-9.76, -6.9, 12.22], [-9.76, -9.66, 12.22], [0.0, 0.0, 13.6], [-9.76, -8.28, 13.6], [-3.9, -8.28, 13.6], [-9.76, -9.66, 14.98], [-9.76, -6.9, 14.98], [-3.9, -8.28, 16.36], [-5.85, 0.0, 16.36], [0.0, 0.0, 16.36], [-9.76, -6.9, 17.74], [-9.76, -9.66, 17.74], [0.0, 0.0, 19.12], [-9.76, -8.28, 19.12], [-3.9, -8.28, 19.12], [-9.75, -9.59, 20.61], [-9.75, -6.83, 20.44], [-3.93, -8.27, 21.82], [-9.75, -11.01, 21.88], [-3.92, -11.01, 21.92], [-9.8, -7.12, 23.07], [-9.72, -9.92, 23.49], [-0.03, -0.03, 24.55], [-9.71, -8.21, 24.52], [-3.94, -8.49, 24.6], [-9.9, -6.83, 25.71], [-8.2, -4.09, 38.88], [-9.53, -6.32, 39.05], [-6.88, -1.86, 39.06], [-6.25, -0.78, 36.67], [-7.55, -2.98, 36.75], [-8.85, -5.2, 36.75], [-8.2, -4.09, 34.46], [-9.51, -6.3, 34.46], [-6.9, -1.88, 34.46], [-6.25, -0.78, 32.21], [-7.56, -2.99, 32.21], [-8.85, -5.19, 32.21], [-8.2, -4.08, 29.98], [-9.5, -6.3, 29.92], [-6.9, -1.87, 29.92], [-2.33, -2.96, 27.74], [-7.52, -3.02, 27.73], [-8.81, -5.12, 27.65], [-8.2, -8.51, 38.88], [-9.53, -10.73, 39.05], [-6.88, -6.28, 39.06], [-6.25, -5.19, 36.67], [-7.55, -7.4, 36.75], [-8.85, -9.61, 36.75], [-8.2, -8.51, 34.46], [-9.51, -10.72, 34.46], [-6.9, -6.3, 34.46], [-6.26, -5.2, 32.2], [-7.56, -7.4, 32.21], [-8.85, -9.61, 32.21], [-8.22, -8.51, 29.98], [-9.51, -10.7, 29.92], [-6.89, -6.29, 29.92], [-10.15, -7.36, 27.69], [-7.56, -7.43, 27.77], [-8.84, -9.56, 27.63], [-4.3, -1.89, 38.88], [-5.62, -4.11, 39.05], [-6.88, -10.69, 39.06], [-6.25, -9.61, 36.67], [-3.65, -0.78, 36.75], [-4.95, -2.99, 36.75], [-4.3, -1.89, 34.46], [-5.61, -4.1, 34.46], [-6.9, -10.71, 34.46], [-6.26, -9.61, 32.2], [-3.65, -0.78, 32.21], [-4.95, -2.99, 32.22], [-4.31, -1.88, 29.99], [-5.6, -4.09, 29.93], [-6.88, -10.7, 29.96], [-6.24, -0.81, 27.69], [-3.65, -0.76, 27.84], [-4.89, -3.01, 27.68], [-4.3, -6.3, 38.88], [-5.62, -8.53, 39.05], [-2.97, -4.07, 39.06], [-2.35, -2.99, 36.67], [-3.65, -5.19, 36.75], [-4.95, -7.4, 36.75], [-4.3, -6.3, 34.46], [-5.61, -8.51, 34.46], [-2.99, -4.09, 34.46], [-2.35, -2.99, 32.21], [-3.66, -5.21, 32.21], [-4.95, -7.4, 32.2], [-4.29, -6.3, 29.97], [-5.6, -8.5, 29.9], [-2.99, -4.09, 29.98], [-6.24, -5.2, 27.73], [-3.62, -5.15, 27.81], [-4.95, -7.45, 27.38], [-4.3, -10.71, 38.88], [-1.72, -1.91, 39.05], [-10.78, -8.48, 39.06], [-10.15, -7.4, 36.67], [-3.65, -9.61, 36.75], [-1.05, -0.78, 36.75], [-4.3, -10.72, 34.46], [-1.7, -1.89, 34.46], [-10.8, -8.5, 34.46], [-10.15, -7.41, 32.2], [-3.65, -9.61, 32.2], [-1.04, -0.78, 32.2], [-4.29, -10.71, 29.98], [-1.69, -1.87, 29.89], [-3.01, -8.5, 29.91], [-6.24, -9.61, 27.75], [-3.66, -9.63, 27.66], [-1.07, -0.75, 27.45]], "relaxed_positions_A": [[-5.85, -1.08, 7.02], [-7.8, -5.44, 8.1], [-5.85, -2.48, 8.05], [-7.8, -2.92, 7.93], [-5.85, -4.32, 9.34], [-5.85, -1.55, 9.6], [-7.8, -2.72, 10.87], [-5.85, -5.45, 10.83], [-7.8, -5.54, 10.83], [-5.85, -1.38, 12.22], [-5.85, -4.14, 12.22], [-7.8, -5.52, 13.6], [-5.85, -2.76, 13.6], [-7.8, -2.76, 13.6], [-5.85, -4.14, 14.98], [-5.85, -1.38, 14.98], [-7.8, -2.76, 16.36], [-5.85, -5.52, 16.36], [-7.8, -5.52, 16.36], [-5.85, -1.38, 17.74], [-5.85, -4.14, 17.74], [-7.8, -5.52, 19.12], [-5.85, -2.76, 19.12], [-7.8, -2.76, 19.12], [-5.86, -4.1, 20.58], [-5.87, -1.31, 20.43], [-7.8, -2.78, 21.82], [-5.84, -5.52, 21.9], [-7.8, -5.55, 21.9], [-5.9, -1.6, 23.04], [-5.82, -4.33, 23.41], [-7.75, -5.59, 24.58], [-5.88, -2.65, 24.53], [-7.78, -2.97, 24.55], [-5.97, -1.14, 25.63], [-1.95, -1.08, 7.02], [-3.9, -5.44, 8.1], [-1.95, -2.48, 8.05], [-3.9, -2.92, 7.93], [-1.95, -4.32, 9.34], [-1.95, -1.55, 9.6], [-3.9, -2.72, 10.87], [-1.95, -5.45, 10.83], [-3.9, -5.54, 10.83], [-1.95, -1.38, 12.22], [-1.95, -4.14, 12.22], [-3.9, -5.52, 13.6], [-1.95, -2.76, 13.6], [-3.9, -2.76, 13.6], [-1.95, -4.14, 14.98], [-1.95, -1.38, 14.98], [-3.9, -2.76, 16.36], [-1.95, -5.52, 16.36], [-3.9, -5.52, 16.36], [-1.95, -1.38, 17.74], [-1.95, -4.14, 17.74], [-3.9, -5.52, 19.12], [-1.95, -2.76, 19.12], [-3.9, -2.76, 19.12], [-1.94, -4.09, 20.58], [-1.93, -1.36, 20.49], [-3.92, -2.77, 21.84], [-9.75, -5.54, 21.84], [-3.89, -5.53, 21.87], [-1.91, -1.49, 23.24], [-1.95, -4.37, 23.45], [-3.89, -5.54, 24.58], [-1.93, -2.8, 24.56], [-3.91, -2.8, 24.56], [-1.73, -1.54, 26.0], [-5.85, -6.6, 7.02], [-7.8, -10.96, 8.1], [-5.85, -8.0, 8.05], [-7.8, -8.43, 7.93], [-5.85, -9.83, 9.34], [-5.85, -7.07, 9.6], [-7.8, -8.24, 10.87], [-5.85, -10.97, 10.83], [-3.9, -0.02, 10.83], [-5.85, -6.9, 12.22], [-5.85, -9.66, 12.22], [-3.9, 0.0, 13.6], [-5.85, -8.28, 13.6], [-7.8, -8.28, 13.6], [-5.85, -9.66, 14.98], [-5.85, -6.9, 14.98], [-7.8, -8.28, 16.36], [-1.95, 0.0, 16.36], [-3.9, 0.0, 16.36], [-5.85, -6.9, 17.74], [-5.85, -9.66, 17.74], [-3.9, 0.0, 19.12], [-5.85, -8.28, 19.12], [-7.8, -8.28, 19.12], [-5.87, -9.63, 20.57], [-5.85, -6.89, 20.5], [-7.77, -8.28, 21.86], [-1.96, -0.01, 21.85], [-3.9, -0.07, 21.88], [-5.83, -7.01, 23.24], [-5.92, -9.8, 23.43], [-3.88, -0.08, 24.65], [-5.86, -8.32, 24.63], [-7.8, -8.29, 24.58], [-5.59, -6.66, 25.97], [-9.75, -6.6, 7.02], [-3.9, -10.96, 8.1], [-9.75, -8.0, 8.05], [-3.9, -8.43, 7.93], [-9.75, -9.83, 9.34], [-9.76, -7.07, 9.6], [-3.9, -8.24, 10.87], [-9.75, -10.97, 10.83], [-7.8, -0.02, 10.83], [-9.76, -6.9, 12.22], [-9.76, -9.66, 12.22], [0.0, 0.0, 13.6], [-9.76, -8.28, 13.6], [-3.9, -8.28, 13.6], [-9.76, -9.66, 14.98], [-9.76, -6.9, 14.98], [-3.9, -8.28, 16.36], [-5.85, 0.0, 16.36], [0.0, 0.0, 16.36], [-9.76, -6.9, 17.74], [-9.76, -9.66, 17.74], [0.0, 0.0, 19.12], [-9.76, -8.28, 19.12], [-3.9, -8.28, 19.12], [-9.74, -9.59, 20.6], [-9.75, -6.83, 20.43], [-3.95, -8.27, 21.84], [-9.75, -11.02, 21.87], [-3.91, -11.0, 21.9], [-9.79, -7.12, 23.06], [-9.69, -9.94, 23.48], [-0.03, -0.03, 24.52], [-9.77, -8.21, 24.53], [-3.91, -8.48, 24.56], [-9.84, -6.8, 25.68], [-8.21, -4.09, 38.95], [-9.54, -6.31, 39.12], [-6.88, -1.86, 39.13], [-6.26, -0.77, 36.74], [-7.56, -2.98, 36.82], [-8.86, -5.19, 36.82], [-8.21, -4.09, 34.53], [-9.52, -6.3, 34.53], [-6.91, -1.88, 34.53], [-6.26, -0.78, 32.26], [-7.57, -2.98, 32.25], [-8.86, -5.19, 32.26], [-8.21, -4.09, 30.0], [-9.52, -6.31, 29.94], [-6.9, -1.86, 29.95], [-2.32, -2.95, 27.75], [-7.53, -3.02, 27.75], [-8.8, -5.11, 27.66], [-8.21, -8.5, 38.95], [-9.54, -10.73, 39.12], [-6.88, -6.27, 39.13], [-6.26, -5.19, 36.74], [-7.56, -7.39, 36.82], [-8.86, -9.61, 36.82], [-8.21, -8.5, 34.53], [-9.52, -10.71, 34.53], [-6.91, -6.29, 34.53], [-6.26, -5.19, 32.26], [-7.57, -7.4, 32.25], [-8.87, -9.6, 32.27], [-8.24, -8.5, 30.0], [-9.53, -10.71, 29.95], [-6.89, -6.28, 29.96], [-10.17, -7.36, 27.69], [-7.57, -7.43, 27.79], [-8.82, -9.55, 27.65], [-4.31, -1.88, 38.95], [-5.63, -4.11, 39.12], [-6.88, -10.69, 39.13], [-6.26, -9.6, 36.74], [-3.66, -0.77, 36.82], [-4.96, -2.98, 36.82], [-4.31, -1.88, 34.53], [-5.62, -4.09, 34.53], [-6.91, -10.71, 34.53], [-6.26, -9.6, 32.26], [-3.66, -0.78, 32.26], [-4.96, -2.98, 32.28], [-4.32, -1.88, 30.03], [-5.61, -4.09, 29.95], [-6.9, -10.69, 30.0], [-6.25, -0.8, 27.67], [-3.68, -0.77, 27.86], [-4.86, -3.0, 27.68], [-4.31, -6.29, 38.95], [-5.63, -8.52, 39.12], [-2.98, -4.06, 39.13], [-2.36, -2.98, 36.74], [-3.66, -5.19, 36.82], [-4.96, -7.4, 36.82], [-4.31, -6.3, 34.53], [-5.62, -8.51, 34.53], [-3.0, -4.08, 34.53], [-2.36, -2.98, 32.26], [-3.67, -5.2, 32.25], [-4.96, -7.4, 32.27], [-4.3, -6.3, 30.01], [-5.62, -8.5, 29.94], [-3.0, -4.08, 30.01], [-6.24, -5.19, 27.74], [-3.63, -5.16, 27.82], [-4.96, -7.46, 27.39], [-4.31, -10.71, 38.95], [-1.73, -1.9, 39.12], [-10.79, -8.48, 39.13], [-10.16, -7.4, 36.74], [-3.66, -9.6, 36.82], [-1.06, -0.78, 36.82], [-4.31, -10.71, 34.53], [-1.71, -1.88, 34.53], [-10.81, -8.5, 34.53], [-10.16, -7.4, 32.26], [-3.67, -9.61, 32.24], [-1.05, -0.77, 32.26], [-4.29, -10.71, 29.99], [-1.7, -1.88, 29.93], [-3.02, -8.5, 29.94], [-6.27, -9.6, 27.79], [-3.71, -9.63, 27.66], [-1.08, -0.73, 27.44]], "largest_force_eV_per_A": 0.079}, "notes_on_the_results": {"warnings": ["SrTiO₃'s bare levels, and so the dipole, are those of its partly filled plane, and may be far from a real surface's. So may the line-up, where the crystals hardly bond.", "The Fermi level has reached r²SCAN's own conduction band, whose carriers hold it back, so the barriers are less sure. The edges are read just behind the relaxed atoms."]}, "run_times": ["structure search with the learned potential PET-MAD and D3 (230 atoms): 528 s on 16 vCPUs (AMD EPYC).", "r²SCAN+rVV10 potentials and edges of a bulk crystal in our DFT code (5 atoms): 4 s on 16 vCPUs (AMD EPYC).", "HSE06 band edges of a bulk crystal in our DFT code (5 atoms): 5 s on 16 vCPUs (Intel Xeon).", "r²SCAN+rVV10 relaxation of a slab in our DFT code, 3 runs (90 to 230 atoms): 59 to 840 s each on 16 vCPUs (AMD EPYC).", "r²SCAN+rVV10 single point of a slab in our DFT code (230 atoms): 442 s on 60 vCPUs (Intel Xeon).", "r²SCAN+rVV10 single point of a slab in our DFT code, 2 runs (90 to 140 atoms): 107 to 259 s each on 16 vCPUs (AMD EPYC)."]}